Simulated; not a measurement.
{"material": "I4/mcm Mo₅Si₃(100) on Fm-3m PbS(100)", "family": "metals on semiconductors and insulators", "design": {"substrate": "PbS", "film": "Mo5Si3", "fit": 1}, "method": "One abrupt interface between two stoichiometric slabs in vacuum, at 0 K, with the film strained to the substrate. Indices are on the axes of each space group's standard setting. Each crystal was relaxed beforehand in r²SCAN+rVV10 in VASP. The learned potential PET-MAD ranked its faces and endings, and with D3 chose the arrangement, and but for magnetic metals and some other magnets set the film's thinning and inner displacements and each slab's far face, which DFT holds as they are. r²SCAN+rVV10 in our DFT code (PAW, 480 eV, dipole correction) relaxed up to 6 Å on each side of the interface, and the same atoms of each slab alone, for up to three pairs of endings. The values are those of the pair with the highest work of separation less the cost of its two cuts, which is the potential's less what the bare slabs gain in DFT. Band edges are those of the unstrained bulk crystals in HSE06, plus any spin–orbit shift, lined up by the atoms' potentials in each slab's middle, and followed to the interface along any field there. The spin–orbit shifts of PbS are HSE06's own, on that build. They're how far the whole zone's edges move, against the mean potential, when the coupling is turned on.", "check_against_measurements": {"summary": "The barriers were compared with published measurements on 249 pairs, whatever face was measured and with a pair's two barriers related by its measured gap, and were 0.45 eV off for electrons and 0.53 for holes (root mean square), with the largest misses on wide gaps. Their differences between two substrates under one metal beat predicting none, though for electrons only narrowly without the gaps of over 5 eV, but those between two metals on one substrate didn't: they were 0.44 eV off against 0.38, though 70% of those measured at 0.2 eV or more had the right sign. The works were compared with those of 62 pairs, mostly from liquid drops on ceramics or glass and then raised by 28% (the median by which the solid metals' calculated surface energies exceed their liquids' measured surface tensions), and were 0.76 J/m² too high on average, most of all on nitrides, SiC and diamond, and their differences were worse than predicting none (1.04 against 0.54 J/m²). The dipole is unchecked. Where two metals' barriers were calculated to differ by 0.65 eV or more, the measured difference was typically a third of that, so a ranking of metals is the calculation's, and may not hold in real contacts. The 25 electron barriers that were calculated at 0.6 eV or less, with 1.5 eV or more for holes, were 0.5 eV too low on average. About a fifth of the library was added after this comparison: most of its magnets, ordered alloys and semimetals, every crystal of over 24 atoms, and those with Pr, Nd or a noble gas. Eleven electron barriers with those metals, seven of them Cr's, were then 0.77 eV off, or 0.43 without Cr on BN, which was 2.2 eV too low. Three more were stopped unfinished.", "properties": {"electron barrier": {"bar": "missed, with an error in a change of substrate of 0.63 eV, against a bar of 0.40 and 1.31 for predicting no change", "least_change_taken_as_resolved": "0.65 eV"}, "hole barrier": {"bar": "missed, with an error in a change of substrate of 0.80 eV, against a bar of 0.40 and 1.71 for predicting no change", "least_change_taken_as_resolved": "0.8 eV"}}, "failed": {"a barrier's change between two metals on one substrate": "an error of 0.44 eV, against a bar of 0.40 and 0.38 for predicting no change", "work of separation": "an error in a change of 1.04 J/m², against a bar of 0.45 and 0.54 for predicting no change"}}, "known_limit": "Against measurements of liquid metals on crystals with a gap, this method's works of separation did worse than predicting no change. They are those of ideal, clean faces, and can be many times the measured ones, above all on diamond, SiC and nitrides. Our DFT code often warns that a k-mesh, which is shifted off Γ, lacks the crystal's symmetry. For 107 bulk crystals with that warning, the HSE06 gaps were within 0.1 eV of VASP's. Its effect on the slabs is untested.", "warnings": ["Nothing tests how far the two crystals would react in time, or whether this interface could be grown. Other faces, endings or oxygen contents can give very different values."], "caution": "Some of these results are doubtful; see the notes after them.", "substrate": {"formula": "PbS", "space_group": "Fm-3m", "lattice_lengths_A": [5.944, 5.944, 5.944], "face": "(100)", "cells_in_the_ending": 1, "outer_planes_before_relaxing": "PbS, PbS at 3.0 Å", "on_the_relaxed_bare_face": "each element's outermost atom lies at a depth of 0.0 Å for Pb and 0.0 Å for S", "hse06_gap_eV": 0.3, "r2scan_rvv10_gap_without_spin_orbit_coupling_eV": 0.59, "spin_orbit_coupling_included": true, "bare_ionisation_energy_eV": 4.4, "bare_electron_affinity_eV": 4.1}, "film": {"formula": "Mo5Si3", "space_group": "I4/mcm", "lattice_lengths_A": [9.634, 9.634, 4.892], "face": "(100)", "cells_in_the_ending": 1, "outer_planes_before_relaxing": "Mo₂, Mo₂Si₂ at 0.7 Å, Mo₂ at 1.5 Å, Si₂ at 2.4 Å", "on_the_relaxed_bare_face": "each element's outermost atom lies at a depth of 0.0 Å for Mo and 0.2 Å for Si", "note": "The lattice lengths are the unstrained crystal's, and the bare levels the strained film's.", "bare_work_function_eV": 4.22}, "fit": "2 cells of Mo₅Si₃(100) on 5 of PbS(100), with [001] along [01-3], in 88.3 Å² and 176 atoms; the film is strained by −2.4% and −3.9% in the plane and +2.4% along its normal", "values": {"electron_barrier_eV": null, "hole_barrier_eV": null, "work_of_separation_J_per_m2": 1.95, "shortest_distance_across_A": 2.35, "interface_dipole_eV": null}, "standard_errors": {"electron_barrier_eV": null, "hole_barrier_eV": null, "interface_dipole_eV": null}, "definitions": {"electron_barrier_eV": "The substrate's conduction edge less the Fermi level.", "hole_barrier_eV": "The Fermi level less the substrate's valence edge.", "work_of_separation_J_per_m2": "The energy to part the interface into two relaxed slabs, with the film still strained.", "shortest_distance_across_A": "The shortest distance between an atom of the substrate and one of the film.", "interface_dipole_eV": "How far joining raises the film's levels against the substrate's, from where a common vacuum level puts them.", "standard_errors": "Rough allowances for tied endings, a field in a slab, charge in r²SCAN's bands or a semimetal's gap on the k-mesh. They aren't statistical, and leave out the method's own error."}, "search": ["the learned potential PET-MAD, with D3's dispersion, relaxed 48 placings of 3 pairs of endings, and has a work of separation of 2.06 J/m² for this one", "PbS ends, before relaxing and in one cell of its face, in PbS, PbS at 3.0 Å", "Mo₅Si₃ ends, before relaxing and in one cell of its face, in Mo₂, Mo₂Si₂ at 0.7 Å, Mo₂ at 1.5 Å, Si₂ at 2.4 Å"], "other_endings": null, "bonding": "shortest distance across 2.35 Å (Mo–S, the film's atom first); contacts within 1.17 times their covalent radii and 0.7 Å of both atoms' shortest: Mo–S 9.1 per nm² at 2.35–2.68 Å, Mo–Pb 5.7 per nm² at 2.90–3.08 Å, Si–Pb 1.1 per nm² at 2.98 Å", "structure": {"cell_A": [[4.203, 8.407, 0.0], [-8.407, 4.203, 0.0], [0.0, 0.0, 50.4]], "symbols": "Pb S Pb S Pb S Pb S Pb S Pb S Pb S Pb S Pb S Pb S Pb S Pb S Pb S Pb S Pb S Pb S Pb S Pb S Pb S Pb S Pb S Pb S Pb S Pb S Pb S Pb S Pb S Pb S Pb S Pb S Pb S Pb S Pb S Pb S Pb S Pb S Pb S Pb S Pb S Pb S Si Si Mo Mo Mo Mo Si Si Mo Mo Mo Mo Si Si Mo Mo Si Si Mo Mo Mo Mo Si Si Mo Mo Mo Mo Si Si Mo Mo Si Si Mo Mo Mo Mo Si Si Mo Mo Mo Mo Si Si Mo Mo Si Si Mo Mo Mo Mo Si Si Mo Mo Mo Mo Si Si Mo Mo Si Si Mo Mo Mo Mo Si Si Mo Mo Mo Mo Si Si Mo Mo Si Si Mo Mo Mo Mo Si Si Mo Mo Mo Mo Si Si Mo Mo", "substrate_atoms": 80, "positions_from_the_learned_potential_A": [[-2.1, 6.31, 6.8], [-4.2, 4.21, 6.84], [-4.2, 4.2, 9.62], [-2.1, 6.3, 9.57], [-2.1, 6.3, 12.73], [-4.2, 4.2, 12.73], [-4.2, 4.2, 15.7], [-2.1, 6.3, 15.7], [-2.1, 6.3, 18.67], [-4.2, 4.2, 18.67], [-4.2, 4.2, 21.64], [-2.1, 6.3, 21.64], [-2.12, 6.29, 24.54], [-4.19, 4.26, 24.46], [-4.69, 3.42, 27.84], [-2.66, 5.47, 28.23], [-2.1, 10.51, 6.8], [-4.2, 8.41, 6.84], [-4.2, 8.4, 9.62], [-2.1, 10.51, 9.57], [-2.1, 10.51, 12.73], [-4.2, 8.41, 12.73], [-4.2, 8.41, 15.7], [-2.1, 10.51, 15.7], [-2.1, 10.51, 18.67], [-4.2, 8.41, 18.67], [-4.2, 8.41, 21.64], [-2.1, 10.51, 21.64], [-2.08, 10.44, 24.55], [-4.19, 8.43, 24.47], [-4.45, 7.61, 27.77], [-2.56, 9.61, 28.4], [-6.3, 6.31, 6.8], [-8.4, 4.21, 6.84], [-4.2, 12.61, 9.62], [-6.3, 6.3, 9.57], [-6.3, 6.3, 12.73], [0.0, 0.0, 12.73], [0.0, 0.0, 15.7], [-6.3, 6.3, 15.7], [-6.3, 6.3, 18.67], [0.0, 0.0, 18.67], [0.0, 0.0, 21.64], [-6.3, 6.3, 21.64], [-6.29, 6.23, 24.47], [-0.02, 0.01, 24.55], [3.82, 8.32, 27.58], [-6.65, 5.92, 27.5], [2.11, 6.31, 6.8], [0.01, 4.21, 6.84], [0.0, 4.2, 9.62], [2.11, 6.3, 9.57], [2.1, 6.3, 12.73], [0.0, 4.2, 12.73], [0.0, 4.2, 15.7], [2.1, 6.3, 15.7], [2.1, 6.3, 18.67], [0.0, 4.2, 18.67], [0.0, 4.2, 21.64], [2.1, 6.3, 21.64], [2.14, 6.25, 24.59], [-0.02, 4.25, 24.51], [0.04, 4.05, 27.5], [2.48, 5.85, 27.65], [-2.1, 2.1, 6.8], [0.01, 8.41, 6.84], [0.0, 8.4, 9.62], [-2.1, 2.1, 9.57], [-2.1, 2.1, 12.73], [0.0, 8.41, 12.73], [0.0, 8.41, 15.7], [-2.1, 2.1, 15.7], [-2.1, 2.1, 18.67], [0.0, 8.41, 18.67], [0.0, 8.41, 21.64], [-2.1, 2.1, 21.64], [-2.2, 2.05, 24.55], [-0.02, 8.44, 24.52], [-0.1, 7.92, 28.25], [-2.1, 2.13, 27.58], [-8.09, 4.1, 43.6], [-1.37, 3.37, 43.6], [-5.95, 3.01, 42.9], [-3.52, 4.42, 42.9], [2.73, 6.57, 42.46], [-1.69, 0.9, 42.47], [-3.51, 9.68, 42.05], [-3.85, 1.97, 42.04], [0.21, 7.83, 41.08], [-7.57, 3.84, 41.08], [-1.58, 10.03, 40.33], [-4.74, 3.73, 40.33], [2.62, 7.93, 40.32], [-0.53, 1.63, 40.32], [-6.52, 5.93, 39.57], [-2.95, 1.53, 39.57], [-2.79, 4.07, 38.68], [-6.68, 3.39, 38.68], [-0.64, 2.99, 38.14], [-0.43, 0.26, 38.14], [-4.63, 2.36, 37.63], [-2.74, 9.3, 37.63], [-2.48, 1.3, 37.07], [-4.89, 10.35, 37.07], [-7.15, 3.62, 36.19], [-0.22, 8.04, 36.19], [-0.53, 1.62, 35.42], [2.62, 7.93, 35.43], [-4.73, 3.73, 35.42], [-1.58, 10.03, 35.42], [-3.37, 1.73, 34.68], [-6.1, 5.72, 34.68], [-8.04, 4.06, 33.77], [-1.42, 3.38, 33.79], [-5.91, 2.99, 33.25], [-3.55, 4.48, 33.26], [2.71, 6.55, 32.68], [-1.67, 0.86, 32.69], [-3.51, 9.71, 32.18], [-3.83, 1.92, 32.24], [0.18, 7.83, 31.3], [-7.57, 3.83, 31.28], [-1.54, 10.06, 30.55], [-4.71, 3.73, 30.73], [2.59, 7.94, 30.44], [-0.5, 1.62, 30.45], [-6.5, 5.9, 29.86], [-2.9, 1.61, 29.82], [-5.98, 8.31, 43.6], [0.73, 7.57, 43.6], [-3.85, 7.22, 42.9], [-1.42, 8.63, 42.9], [0.63, 2.37, 42.46], [0.42, 5.1, 42.47], [-5.62, 5.48, 42.05], [-1.75, 6.17, 42.04], [-1.89, 3.62, 41.08], [-5.47, 8.04, 41.08], [-3.68, 5.83, 40.33], [-2.63, 7.93, 40.33], [0.52, 3.73, 40.32], [1.57, 5.83, 40.32], [-4.41, 10.14, 39.57], [-0.85, 5.73, 39.57], [-0.69, 8.27, 38.68], [-4.58, 7.59, 38.68], [1.46, 7.2, 38.14], [1.68, 4.46, 38.14], [-2.53, 6.56, 37.63], [-4.84, 5.1, 37.63], [-0.38, 5.51, 37.07], [-6.99, 6.15, 37.07], [-5.05, 7.82, 36.19], [-2.32, 3.84, 36.19], [1.57, 5.83, 35.42], [0.52, 3.72, 35.43], [-2.63, 7.93, 35.42], [-3.68, 5.83, 35.42], [-1.27, 5.94, 34.65], [-4.0, 9.92, 34.65], [-5.95, 8.27, 33.75], [0.68, 7.59, 33.78], [-3.81, 7.21, 33.22], [-1.47, 8.66, 33.23], [0.61, 2.37, 32.69], [0.42, 5.09, 32.69], [-5.61, 5.54, 32.24], [-1.78, 6.17, 32.17], [-1.88, 3.59, 31.33], [-5.46, 8.04, 31.21], [-3.71, 5.82, 30.43], [-2.65, 7.96, 30.57], [0.53, 3.72, 30.44], [1.5, 5.84, 30.42], [-4.47, 10.12, 29.81], [-0.93, 5.65, 29.9]], "relaxed_positions_A": [[-2.1, 6.31, 6.8], [-4.2, 4.21, 6.84], [-4.2, 4.2, 9.62], [-2.1, 6.3, 9.57], [-2.1, 6.3, 12.73], [-4.2, 4.2, 12.73], [-4.2, 4.2, 15.7], [-2.1, 6.3, 15.7], [-2.1, 6.3, 18.67], [-4.2, 4.2, 18.67], [-4.2, 4.2, 21.64], [-2.1, 6.3, 21.64], [-2.13, 6.28, 24.52], [-4.2, 4.27, 24.48], [-4.65, 3.43, 27.77], [-2.68, 5.48, 28.25], [-2.1, 10.51, 6.8], [-4.2, 8.41, 6.84], [-4.2, 8.4, 9.62], [-2.1, 10.51, 9.57], [-2.1, 10.51, 12.73], [-4.2, 8.41, 12.73], [-4.2, 8.41, 15.7], [-2.1, 10.51, 15.7], [-2.1, 10.51, 18.67], [-4.2, 8.41, 18.67], [-4.2, 8.41, 21.64], [-2.1, 10.51, 21.64], [-2.08, 10.42, 24.52], [-4.18, 8.44, 24.47], [-4.47, 7.6, 27.72], [-2.53, 9.6, 28.42], [-6.3, 6.31, 6.8], [-8.4, 4.21, 6.84], [-4.2, 12.61, 9.62], [-6.3, 6.3, 9.57], [-6.3, 6.3, 12.73], [0.0, 0.0, 12.73], [0.0, 0.0, 15.7], [-6.3, 6.3, 15.7], [-6.3, 6.3, 18.67], [0.0, 0.0, 18.67], [0.0, 0.0, 21.64], [-6.3, 6.3, 21.64], [-6.32, 6.24, 24.47], [-0.01, 0.02, 24.54], [3.81, 8.25, 27.54], [-6.59, 5.79, 27.51], [2.11, 6.31, 6.8], [0.01, 4.21, 6.84], [0.0, 4.2, 9.62], [2.11, 6.3, 9.57], [2.1, 6.3, 12.73], [0.0, 4.2, 12.73], [0.0, 4.2, 15.7], [2.1, 6.3, 15.7], [2.1, 6.3, 18.67], [0.0, 4.2, 18.67], [0.0, 4.2, 21.64], [2.1, 6.3, 21.64], [2.12, 6.24, 24.58], [-0.02, 4.26, 24.49], [0.01, 4.06, 27.55], [2.42, 5.83, 27.62], [-2.1, 2.1, 6.8], [0.01, 8.41, 6.84], [0.0, 8.4, 9.62], [-2.1, 2.1, 9.57], [-2.1, 2.1, 12.73], [0.0, 8.41, 12.73], [0.0, 8.41, 15.7], [-2.1, 2.1, 15.7], [-2.1, 2.1, 18.67], [0.0, 8.41, 18.67], [0.0, 8.41, 21.64], [-2.1, 2.1, 21.64], [-2.2, 2.05, 24.54], [-0.02, 8.44, 24.53], [-0.1, 7.89, 28.29], [-2.14, 2.02, 27.58], [-8.08, 4.11, 43.67], [-1.36, 3.38, 43.68], [-5.95, 3.02, 42.97], [-3.51, 4.44, 42.97], [2.74, 6.58, 42.53], [-1.68, 0.91, 42.54], [-3.51, 9.69, 42.12], [-3.84, 1.98, 42.11], [0.21, 7.84, 41.15], [-7.57, 3.85, 41.15], [-1.58, 10.04, 40.4], [-4.73, 3.74, 40.4], [2.63, 7.95, 40.39], [-0.52, 1.64, 40.39], [-6.51, 5.94, 39.64], [-2.95, 1.54, 39.64], [-2.78, 4.08, 38.75], [-6.68, 3.4, 38.75], [-0.63, 3.01, 38.21], [-0.42, 0.27, 38.21], [-4.62, 2.37, 37.7], [-2.73, 9.31, 37.7], [-2.47, 1.31, 37.14], [-4.88, 10.36, 37.14], [-7.14, 3.63, 36.26], [-0.21, 8.05, 36.26], [-0.52, 1.63, 35.49], [2.63, 7.94, 35.5], [-4.73, 3.74, 35.49], [-1.58, 10.04, 35.49], [-3.36, 1.73, 34.71], [-6.1, 5.74, 34.71], [-8.05, 4.09, 33.82], [-1.4, 3.38, 33.85], [-5.92, 3.0, 33.29], [-3.54, 4.48, 33.3], [2.75, 6.55, 32.73], [-1.69, 0.9, 32.72], [-3.49, 9.71, 32.18], [-3.85, 1.97, 32.26], [0.17, 7.85, 31.35], [-7.54, 3.83, 31.31], [-1.52, 10.07, 30.54], [-4.73, 3.76, 30.7], [2.6, 7.95, 30.47], [-0.5, 1.62, 30.46], [-6.5, 5.89, 29.85], [-2.89, 1.59, 29.86], [-5.98, 8.32, 43.67], [0.74, 7.58, 43.68], [-3.85, 7.23, 42.97], [-1.41, 8.64, 42.97], [0.64, 2.38, 42.53], [0.42, 5.11, 42.54], [-5.61, 5.49, 42.12], [-1.74, 6.19, 42.11], [-1.89, 3.64, 41.15], [-5.47, 8.05, 41.15], [-3.68, 5.84, 40.4], [-2.63, 7.94, 40.4], [0.53, 3.74, 40.39], [1.58, 5.85, 40.39], [-4.41, 10.15, 39.64], [-0.84, 5.74, 39.64], [-0.68, 8.28, 38.75], [-4.58, 7.6, 38.75], [1.47, 7.21, 38.21], [1.68, 4.47, 38.21], [-2.52, 6.57, 37.7], [-4.83, 5.11, 37.7], [-0.37, 5.52, 37.14], [-6.98, 6.16, 37.14], [-5.04, 7.83, 36.26], [-2.31, 3.85, 36.26], [1.58, 5.84, 35.49], [0.53, 3.74, 35.5], [-2.63, 7.94, 35.49], [-3.68, 5.84, 35.49], [-1.26, 5.95, 34.69], [-4.0, 9.94, 34.68], [-5.97, 8.28, 33.82], [0.7, 7.6, 33.83], [-3.82, 7.25, 33.28], [-1.46, 8.66, 33.27], [0.64, 2.37, 32.72], [0.4, 5.12, 32.74], [-5.59, 5.54, 32.27], [-1.8, 6.2, 32.2], [-1.91, 3.62, 31.37], [-5.44, 8.05, 31.28], [-3.71, 5.86, 30.48], [-2.66, 7.97, 30.55], [0.55, 3.72, 30.46], [1.52, 5.84, 30.44], [-4.47, 10.14, 29.81], [-0.93, 5.66, 29.95]], "largest_force_eV_per_A": 0.074}, "notes_on_the_results": {"warnings": ["Spin–orbit coupling may close or invert PbS's gap, so its edges may be out by a few tenths of an eV.", "The joined cell has rearranged, moving an atom of S in PbS by 1.3 Å, and another search could end elsewhere.", "The comparison with measurements had no search of the whole zone, and took every spin–orbit shift from r²SCAN, so it doesn't test how the edges of PbS are found here."], "why_null": "Values of electron_barrier_eV, hole_barrier_eV, interface_dipole_eV and other_endings that aren't known to be sound are left out."}, "run_times": ["structure search with the learned potential PET-MAD and D3 (176 atoms): 283 s on 16 vCPUs (Intel Xeon).", "r²SCAN+rVV10 potentials and edges of a bulk crystal in our DFT code (2 atoms): 5 s on 16 vCPUs (AMD EPYC).", "HSE06 band edges of a bulk crystal in our DFT code (2 atoms): 8 s on 16 vCPUs (AMD EPYC).", "r²SCAN+rVV10 relaxation of a slab in our DFT code, 7 runs (80 to 176 atoms): 32 to 1,775 s each on 16 vCPUs (AMD EPYC).", "r²SCAN+rVV10 single point of a slab in our DFT code, 3 runs (176 atoms): 271 to 881 s each on 60 vCPUs (Intel Xeon).", "r²SCAN+rVV10 single point of a slab in our DFT code, 4 runs (80 to 96 atoms): 59 to 100 s each on 16 vCPUs (AMD EPYC).", "HSE06 band edges of PbS, at listed points and over the zone, in our DFT code (2 atoms): 9 s on 16 vCPUs (AMD EPYC).", "HSE06 band edges of PbS over the zone, without and with spin–orbit coupling, each started from r²SCAN, in our DFT code (2 atoms): 54 s on 16 vCPUs (Intel Xeon)."]}